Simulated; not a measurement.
{"material": "Fm-3m PrN(100) on Ia-3 Lu₂O₃(100)", "family": "junctions of semiconductors and insulators", "design": {"substrate": "Lu2O3", "film": "PrN", "fit": 1}, "method": "One abrupt interface between two stoichiometric slabs in vacuum, at 0 K, with the film strained to the substrate. Indices are on the axes of each space group's standard setting. Each crystal was relaxed beforehand in r²SCAN+rVV10 in VASP. The learned potential PET-MAD ranked its faces and endings, and with D3 chose the arrangement, and but for magnetic metals and some other magnets set the film's thinning and inner displacements and each slab's far face, which DFT holds as they are. r²SCAN+rVV10 in our DFT code (PAW, 480 eV, dipole correction) relaxed up to 6 Å on each side of the interface, and the same atoms of each slab alone, for up to three pairs of endings. The values are those of the pair with the highest work of separation less the cost of its two cuts, which is the potential's less what the bare slabs gain in DFT. Band edges are those of the unstrained bulk crystals in HSE06, plus any spin–orbit shift from r²SCAN in VASP, lined up by the atoms' potentials in each slab's middle, and followed to the interface along any field there.", "check_against_measurements": {"summary": "The valence offsets were compared with published measurements on 103 pairs, whatever face was measured, and the conduction offsets on 40, many of them derived from measured gaps. They were 0.91 and 0.93 eV off (root mean square). Half of the valence offsets were within 0.38 eV, but 19 missed by over 1 eV, and the worst by 3.9 eV. Sorted afterwards, those with a face that is said to be made neutral by a partly filled plane, or with a warning of a field, did no better than predicting no change, and those with a gap of over 6 eV were about 1.2 eV off. The work and the dipole are unchecked. About a fifth of the library was added after this comparison: most of its magnets, ordered alloys and semimetals, every crystal of over 24 atoms, and those with Pr, Nd or a noble gas.", "properties": {"valence offset": {"bar": "missed, with a mean error in a change of 0.92 eV, against a bar of 0.35 and 1.76 for predicting no change", "least_change_taken_as_resolved": "0.95 eV"}, "conduction offset": {"bar": "missed, with a mean error in a change of 0.70 eV, against a bar of 0.35 and 1.42 for predicting no change", "least_change_taken_as_resolved": "0.95 eV"}}}, "warnings": ["The 4f electrons of Pr and Lu are held in the core, as for a trivalent atom, by pslibrary's PAW files with an added f projector that was set by agreement with VASP.", "Only those faces of Lu₂O₃ that have small cells were tried, so it may have one of lower energy.", "In real PrN, 4f levels can lie inside this gap, which may then be narrower, and neither code has them.", "Nothing tests how far the two crystals would react in time, or whether this interface could be grown. Other faces, endings or oxygen contents can give very different values."], "caution": "Some of these results are doubtful; see the notes after them.", "substrate": {"formula": "Lu2O3", "space_group": "Ia-3", "face": "(100)", "cells_in_the_ending": 1, "outer_planes_before_relaxing": "O, Lu₂ at 1.2 Å, Lu₂ at 1.6 Å, O₇ at 2.4 Å (the cut goes through a plane of O₈, and leaves it partly filled, with O)", "on_the_relaxed_bare_face": "each element's outermost atom lies at a depth of 0.0 Å for O and 1.2 Å for Lu", "hse06_gap_eV": 5.72, "r2scan_rvv10_gap_without_spin_orbit_coupling_eV": 4.64, "spin_orbit_coupling_included": true, "bare_ionisation_energy_eV": 5.88, "bare_electron_affinity_eV": 0.16}, "film": {"formula": "PrN", "space_group": "Fm-3m", "face": "(100)", "cells_in_the_ending": 1, "outer_planes_before_relaxing": "PrN, PrN at 2.6 Å", "on_the_relaxed_bare_face": "each element's outermost atom lies at a depth of 0.0 Å for Pr and 0.1 Å for N", "note": "The lattice lengths are the unstrained crystal's, and the bare levels the strained film's.", "hse06_gap_eV": 0.42, "r2scan_rvv10_gap_without_spin_orbit_coupling_eV": 0.06, "spin_orbit_coupling_included": true, "bare_ionisation_energy_eV": 3.33, "bare_electron_affinity_eV": 2.91}, "fit": "8 cells of PrN(100) on 1 of Lu₂O₃(100), with [010] along [001], in 104.8 Å² and 304 atoms; the film is strained by −1.6% and −1.6% in the plane and +1.2% along its normal", "values": {"valence_offset_eV": 2.59, "conduction_offset_eV": -2.71, "work_of_separation_J_per_m2": 1.3, "shortest_distance_across_A": 2.2, "interface_dipole_eV": 0.04, "alignment": "straddling (type I), with the lower conduction edge in PrN and the higher valence edge in PrN"}, "standard_errors": {}, "definitions": {"valence_offset_eV": "The film's valence edge less the substrate's.", "conduction_offset_eV": "The film's conduction edge less the substrate's.", "work_of_separation_J_per_m2": "The energy to part the interface into two relaxed slabs, with the film still strained.", "shortest_distance_across_A": "The shortest distance between an atom of the substrate and one of the film.", "interface_dipole_eV": "How far joining raises the film's levels against the substrate's, from where a common vacuum level puts them."}, "search": ["the learned potential PET-MAD, with D3's dispersion, relaxed 32 placings of 2 pairs of endings, and has a work of separation of 1.49 J/m² for this one", "Lu₂O₃ ends, before relaxing and in one cell of its face, in O, Lu₂ at 1.2 Å, Lu₂ at 1.6 Å, O₇ at 2.4 Å (the cut goes through a plane of O₈, and leaves it partly filled, with O)", "PrN ends, before relaxing and in one cell of its face, in PrN, PrN at 2.6 Å", "the potential has no spin, and was given La in place of Pr"], "other_endings": ["in the same DFT with Lu₂O₃ ending in O₂, Lu₂ at 1.2 Å, Lu₂ at 1.6 Å, O₆ at 2.4 Å (the cut goes through a plane of O₈, and leaves it partly filled, with O₂), which ranks 0.16 J/m² behind: valence offset +3.24 eV, conduction offset −2.05 eV, dipole −1.23 eV and work of separation 1.07 J/m², with a bare ionisation energy of 7.80 eV for Lu₂O₃ and N–Lu nearest across (its joined cell's furthest atom, of N, moved 0.62 Å; less sure, for states deep in a bare slab's gap)"], "bonding": "shortest distance across 2.20 Å (N–Lu, the film's atom first); contacts within 1.17 times their covalent radii and 0.7 Å of both atoms' shortest: N–Lu 3.8 per nm² at 2.20–2.49 Å, Pr–O 2.9 per nm² at 2.30–2.49 Å", "structure": {"cell_A": [[10.239, 0.0, 0.0], [0.0, 10.239, 0.0], [0.0, 0.0, 60.48]], "symbols": "O Lu Lu Lu Lu O O O O O O O O O O O Lu Lu Lu Lu Lu Lu Lu Lu O O O O O O O O O O O O Lu Lu Lu Lu Lu Lu Lu Lu O O O O O O O O O O O O Lu Lu Lu Lu Lu Lu Lu Lu O O O O O O O O O O O O Lu Lu Lu Lu Lu Lu Lu Lu O O O O O O O O O O O O Lu Lu Lu Lu Lu Lu Lu Lu O O O O O O O O O O O O Lu Lu Lu Lu Lu Lu Lu Lu O O O O O O O O O O O O Lu Lu Lu Lu Lu Lu Lu Lu O O O O O O O O O O O Lu Lu Lu Lu O Pr N Pr N Pr N Pr N Pr N Pr N Pr N Pr N Pr N Pr N Pr N Pr N Pr N Pr N Pr N Pr N Pr N Pr N Pr N Pr N Pr N Pr N Pr N Pr N Pr N Pr N Pr N Pr N Pr N Pr N Pr N Pr N Pr N Pr N Pr N Pr N Pr N Pr N Pr N Pr N Pr N Pr N Pr N Pr N Pr N Pr N Pr N Pr N Pr N Pr N Pr N Pr N Pr N Pr N Pr N Pr N Pr N Pr N Pr N Pr N Pr N Pr N Pr N Pr N Pr N Pr N Pr N Pr N Pr N Pr N Pr N Pr N", "substrate_atoms": 160, "positions_from_the_learned_potential_A": [[8.64, 6.4, 7.91], [4.77, 7.44, 9.12], [9.75, 7.62, 9.12], [2.53, 0.13, 9.45], [7.92, 5.1, 9.37], [1.36, 8.55, 9.85], [9.25, 3.62, 10.13], [6.37, 6.76, 10.07], [3.85, 1.58, 10.09], [3.63, 6.19, 10.18], [8.79, 9.01, 10.2], [6.96, 0.85, 10.34], [6.46, 4.0, 10.56], [1.24, 1.13, 10.65], [9.1, 6.34, 10.68], [4.07, 9.03, 10.21], [7.63, 7.8, 11.56], [7.76, 2.46, 11.3], [2.67, 2.43, 11.61], [2.55, 7.62, 11.52], [5.29, 0.43, 11.34], [10.12, 4.73, 11.67], [10.18, 9.93, 11.52], [5.22, 5.33, 11.53], [9.19, 1.22, 12.61], [4.03, 3.87, 12.57], [6.14, 9.03, 12.57], [1.13, 6.34, 12.52], [3.58, 1.1, 12.9], [1.57, 9.1, 12.83], [6.69, 6.24, 12.89], [8.69, 4.01, 12.95], [3.88, 6.68, 12.99], [6.37, 1.62, 12.98], [8.98, 8.69, 13.04], [1.26, 3.55, 12.9], [2.58, 5.12, 13.78], [7.64, 0.05, 13.77], [9.9, 2.55, 14.13], [0.33, 7.69, 14.11], [5.44, 7.68, 14.11], [4.82, 2.54, 14.12], [7.67, 5.12, 14.47], [2.56, 10.23, 14.45], [6.35, 3.56, 15.25], [3.89, 8.68, 15.25], [1.23, 1.56, 15.25], [9.01, 6.68, 15.25], [6.68, 9.13, 15.37], [8.68, 1.11, 15.37], [3.56, 4.01, 15.37], [1.56, 6.23, 15.37], [1.11, 9.01, 15.71], [6.23, 6.35, 15.71], [4.01, 1.23, 15.71], [9.13, 3.89, 15.71], [2.56, 2.56, 16.7], [2.56, 7.68, 16.7], [7.68, 7.68, 16.7], [7.68, 2.56, 16.7], [0.0, 5.46, 16.7], [5.12, 9.9, 16.7], [5.12, 4.78, 16.7], [0.0, 0.34, 16.7], [4.01, 6.35, 17.7], [9.13, 9.01, 17.7], [1.11, 3.89, 17.7], [6.23, 1.23, 17.7], [8.68, 6.23, 18.04], [6.68, 4.01, 18.04], [1.56, 1.11, 18.04], [3.56, 9.13, 18.04], [9.01, 1.56, 18.16], [1.23, 6.68, 18.16], [3.89, 3.56, 18.16], [6.35, 8.68, 18.16], [7.68, 0.0, 18.93], [2.56, 5.12, 18.93], [4.78, 7.68, 19.26], [5.46, 2.56, 19.26], [0.34, 2.56, 19.26], [9.9, 7.68, 19.26], [2.56, 0.0, 19.6], [7.68, 5.12, 19.6], [1.23, 8.68, 20.37], [9.01, 3.56, 20.37], [6.35, 6.68, 20.37], [3.89, 1.56, 20.37], [1.56, 4.01, 20.49], [3.56, 6.23, 20.49], [8.68, 9.13, 20.49], [6.68, 1.11, 20.49], [6.23, 3.89, 20.83], [1.11, 1.23, 20.83], [9.13, 6.35, 20.83], [4.01, 9.01, 20.83], [7.68, 7.68, 21.82], [7.68, 2.56, 21.82], [2.56, 2.56, 21.82], [2.56, 7.68, 21.82], [5.12, 0.34, 21.82], [0.0, 4.78, 21.82], [0.0, 9.9, 21.82], [5.12, 5.46, 21.82], [9.13, 1.23, 22.82], [4.01, 3.89, 22.82], [6.23, 9.01, 22.82], [1.11, 6.35, 22.82], [3.56, 1.11, 23.15], [1.56, 9.13, 23.15], [6.68, 6.23, 23.15], [8.68, 4.01, 23.15], [3.89, 6.68, 23.28], [6.35, 1.56, 23.28], [9.01, 8.68, 23.28], [1.23, 3.56, 23.28], [2.57, 5.11, 24.06], [7.67, 0.01, 24.07], [9.92, 2.55, 24.39], [0.34, 7.69, 24.38], [5.42, 7.71, 24.4], [4.78, 2.53, 24.4], [7.69, 5.16, 24.72], [2.6, 10.19, 24.73], [6.35, 3.6, 25.45], [3.87, 8.62, 25.62], [1.26, 1.52, 25.48], [9.01, 6.72, 25.64], [6.64, 9.17, 25.69], [8.68, 1.11, 25.65], [3.56, 3.97, 25.63], [1.57, 6.24, 25.62], [1.09, 9.01, 25.94], [6.25, 6.39, 25.94], [4.08, 1.15, 26.02], [9.11, 3.92, 25.99], [2.58, 2.45, 26.94], [2.49, 7.74, 27.14], [7.61, 7.82, 26.95], [7.64, 2.6, 26.87], [0.12, 5.52, 26.9], [4.97, 9.72, 27.25], [5.1, 4.89, 26.9], [0.02, 0.29, 26.97], [3.93, 6.31, 27.89], [9.09, 9.05, 27.96], [1.16, 3.9, 27.71], [6.17, 1.12, 28.12], [6.65, 4.06, 28.27], [1.4, 1.18, 28.4], [3.39, 9.07, 28.56], [8.83, 1.72, 28.45], [1.13, 6.61, 28.5], [3.83, 3.49, 28.42], [6.44, 8.61, 28.53], [7.73, 10.21, 29.07], [2.59, 5.15, 29.05], [5.47, 2.69, 29.26], [0.28, 2.67, 29.23], [1.47, 3.94, 30.32], [2.84, 7.85, 52.57], [2.84, 5.29, 52.45], [2.84, 5.29, 49.96], [2.84, 7.86, 50.06], [2.84, 2.73, 47.31], [2.84, 5.29, 47.31], [2.84, 5.29, 44.68], [5.4, 5.29, 44.68], [2.84, 7.85, 42.05], [2.84, 5.29, 42.05], [2.84, 5.29, 39.42], [0.28, 5.29, 39.42], [2.84, 7.85, 36.78], [2.84, 5.29, 36.78], [2.85, 5.41, 34.02], [2.85, 7.85, 34.37], [2.98, 8.09, 30.72], [3.09, 5.74, 31.31], [7.96, 7.85, 52.57], [7.96, 5.29, 52.45], [7.96, 5.29, 49.96], [7.96, 7.86, 50.06], [7.96, 2.73, 47.31], [7.96, 5.29, 47.31], [7.96, 5.29, 44.68], [0.28, 5.29, 44.68], [7.96, 7.85, 42.05], [7.96, 5.29, 42.05], [7.96, 5.29, 39.42], [5.4, 5.29, 39.42], [7.96, 7.85, 36.78], [7.96, 5.29, 36.78], [7.97, 5.32, 34.16], [7.95, 7.87, 34.1], [7.93, 7.78, 31.44], [8.04, 5.29, 31.69], [0.28, 5.29, 52.57], [0.28, 2.73, 52.45], [0.28, 2.73, 49.96], [0.28, 5.3, 50.06], [0.28, 0.17, 47.31], [0.28, 2.73, 47.31], [0.28, 2.73, 44.68], [2.84, 2.73, 44.68], [0.28, 5.29, 42.05], [0.28, 2.73, 42.05], [0.28, 2.73, 39.42], [7.96, 2.73, 39.42], [0.28, 5.29, 36.78], [0.28, 2.73, 36.78], [0.28, 2.7, 34.11], [0.32, 5.27, 34.06], [0.29, 5.47, 31.55], [0.02, 2.35, 31.64], [2.84, 2.74, 52.57], [2.84, 0.17, 52.45], [2.84, 0.17, 49.96], [2.84, 2.74, 50.06], [2.84, 7.85, 47.31], [2.84, 0.17, 47.31], [2.84, 0.17, 44.68], [5.4, 0.17, 44.68], [2.84, 2.73, 42.05], [2.84, 0.17, 42.05], [2.84, 0.17, 39.42], [0.28, 0.17, 39.42], [2.84, 2.73, 36.78], [2.84, 0.17, 36.78], [2.82, 0.09, 34.16], [2.84, 2.79, 34.08], [2.82, 2.64, 31.63], [2.85, 0.19, 31.72], [5.4, 5.29, 52.57], [5.4, 2.73, 52.45], [5.4, 2.73, 49.96], [5.4, 5.3, 50.06], [5.4, 0.17, 47.31], [5.4, 2.73, 47.31], [5.4, 2.73, 44.68], [7.96, 2.73, 44.68], [5.4, 5.29, 42.05], [5.4, 2.73, 42.05], [5.4, 2.73, 39.42], [2.84, 2.73, 39.42], [5.4, 5.29, 36.78], [5.4, 2.73, 36.78], [5.38, 2.75, 34.17], [5.4, 5.28, 34.01], [5.43, 5.43, 31.46], [5.36, 2.72, 31.42], [7.96, 2.74, 52.57], [7.96, 0.17, 52.45], [7.96, 0.17, 49.96], [7.96, 2.74, 50.06], [7.96, 7.85, 47.31], [7.96, 0.17, 47.31], [7.96, 0.17, 44.68], [0.28, 0.17, 44.68], [7.96, 2.73, 42.05], [7.96, 0.17, 42.05], [7.96, 0.17, 39.42], [5.4, 0.17, 39.42], [7.96, 2.73, 36.78], [7.96, 0.17, 36.78], [7.99, 0.13, 34.11], [7.93, 2.72, 34.09], [7.96, 2.77, 31.63], [7.88, 0.08, 31.27], [0.28, 0.18, 52.57], [0.28, 7.85, 52.45], [0.28, 7.85, 49.96], [0.28, 0.18, 50.06], [0.28, 5.29, 47.31], [0.28, 7.85, 47.31], [0.28, 7.85, 44.68], [2.84, 7.85, 44.68], [0.28, 0.17, 42.05], [0.28, 7.85, 42.05], [0.28, 7.85, 39.42], [7.96, 7.85, 39.42], [0.28, 0.17, 36.78], [0.28, 7.85, 36.78], [0.31, 7.87, 34.13], [0.27, 0.16, 34.14], [0.36, 0.02, 31.39], [0.19, 7.89, 31.7], [5.4, 0.18, 52.57], [5.4, 7.85, 52.45], [5.4, 7.85, 49.96], [5.4, 0.18, 50.06], [5.4, 5.29, 47.31], [5.4, 7.85, 47.31], [5.4, 7.85, 44.68], [7.96, 7.85, 44.68], [5.4, 0.17, 42.05], [5.4, 7.85, 42.05], [5.4, 7.85, 39.42], [2.84, 7.85, 39.42], [5.4, 0.17, 36.78], [5.4, 7.85, 36.78], [5.36, 7.85, 34.13], [5.43, 0.21, 34.06], [5.36, 0.07, 31.6], [5.41, 7.9, 31.71]], "relaxed_positions_A": [[8.64, 6.4, 7.91], [4.77, 7.44, 9.12], [9.75, 7.62, 9.12], [2.53, 0.13, 9.45], [7.92, 5.1, 9.37], [1.36, 8.55, 9.85], [9.25, 3.62, 10.13], [6.37, 6.76, 10.07], [3.85, 1.58, 10.09], [3.63, 6.19, 10.18], [8.79, 9.01, 10.2], [6.96, 0.85, 10.34], [6.46, 4.0, 10.56], [1.24, 1.13, 10.65], [9.1, 6.34, 10.68], [4.07, 9.03, 10.21], [7.63, 7.8, 11.56], [7.76, 2.46, 11.3], [2.67, 2.43, 11.61], [2.55, 7.62, 11.52], [5.29, 0.43, 11.34], [10.12, 4.73, 11.67], [10.18, 9.93, 11.52], [5.22, 5.33, 11.53], [9.19, 1.22, 12.61], [4.03, 3.87, 12.57], [6.14, 9.03, 12.57], [1.13, 6.34, 12.52], [3.58, 1.1, 12.9], [1.57, 9.1, 12.83], [6.69, 6.24, 12.89], [8.69, 4.01, 12.95], [3.88, 6.68, 12.99], [6.37, 1.62, 12.98], [8.98, 8.69, 13.04], [1.26, 3.55, 12.9], [2.58, 5.12, 13.78], [7.64, 0.05, 13.77], [9.9, 2.55, 14.13], [0.33, 7.69, 14.11], [5.44, 7.68, 14.11], [4.82, 2.54, 14.12], [7.67, 5.12, 14.47], [2.56, 10.23, 14.45], [6.35, 3.56, 15.25], [3.89, 8.68, 15.25], [1.23, 1.56, 15.25], [9.01, 6.68, 15.25], [6.68, 9.13, 15.37], [8.68, 1.11, 15.37], [3.56, 4.01, 15.37], [1.56, 6.23, 15.37], [1.11, 9.01, 15.71], [6.23, 6.35, 15.71], [4.01, 1.23, 15.71], [9.13, 3.89, 15.71], [2.56, 2.56, 16.7], [2.56, 7.68, 16.7], [7.68, 7.68, 16.7], [7.68, 2.56, 16.7], [0.0, 5.46, 16.7], [5.12, 9.9, 16.7], [5.12, 4.78, 16.7], [0.0, 0.34, 16.7], [4.01, 6.35, 17.7], [9.13, 9.01, 17.7], [1.11, 3.89, 17.7], [6.23, 1.23, 17.7], [8.68, 6.23, 18.04], [6.68, 4.01, 18.04], [1.56, 1.11, 18.04], [3.56, 9.13, 18.04], [9.01, 1.56, 18.16], [1.23, 6.68, 18.16], [3.89, 3.56, 18.16], [6.35, 8.68, 18.16], [7.68, 0.0, 18.93], [2.56, 5.12, 18.93], [4.78, 7.68, 19.26], [5.46, 2.56, 19.26], [0.34, 2.56, 19.26], [9.9, 7.68, 19.26], [2.56, 0.0, 19.6], [7.68, 5.12, 19.6], [1.23, 8.68, 20.37], [9.01, 3.56, 20.37], [6.35, 6.68, 20.37], [3.89, 1.56, 20.37], [1.56, 4.01, 20.49], [3.56, 6.23, 20.49], [8.68, 9.13, 20.49], [6.68, 1.11, 20.49], [6.23, 3.89, 20.83], [1.11, 1.23, 20.83], [9.13, 6.35, 20.83], [4.01, 9.01, 20.83], [7.68, 7.68, 21.82], [7.68, 2.56, 21.82], [2.56, 2.56, 21.82], [2.56, 7.68, 21.82], [5.12, 0.34, 21.82], [0.0, 4.78, 21.82], [0.0, 9.9, 21.82], [5.12, 5.46, 21.82], [9.13, 1.23, 22.82], [4.01, 3.89, 22.82], [6.23, 9.01, 22.82], [1.11, 6.35, 22.82], [3.56, 1.11, 23.15], [1.56, 9.13, 23.15], [6.68, 6.23, 23.15], [8.68, 4.01, 23.15], [3.89, 6.68, 23.28], [6.35, 1.56, 23.28], [9.01, 8.68, 23.28], [1.23, 3.56, 23.28], [2.57, 5.11, 24.04], [7.66, 0.01, 24.04], [9.91, 2.56, 24.38], [0.35, 7.7, 24.38], [5.43, 7.7, 24.4], [4.77, 2.53, 24.38], [7.69, 5.15, 24.72], [2.6, 10.19, 24.73], [6.34, 3.6, 25.42], [3.88, 8.63, 25.6], [1.25, 1.51, 25.43], [9.02, 6.71, 25.61], [6.64, 9.16, 25.63], [8.67, 1.13, 25.61], [3.56, 3.96, 25.58], [1.57, 6.25, 25.57], [1.11, 9.02, 25.92], [6.26, 6.38, 25.91], [4.06, 1.15, 25.97], [9.1, 3.92, 25.96], [2.58, 2.46, 26.88], [2.51, 7.73, 27.11], [7.6, 7.84, 26.89], [7.64, 2.6, 26.84], [0.14, 5.52, 26.84], [4.98, 9.72, 27.21], [5.1, 4.86, 26.86], [0.02, 0.3, 26.9], [3.9, 6.27, 27.79], [9.07, 9.09, 27.85], [1.17, 3.9, 27.63], [6.19, 1.14, 28.05], [6.63, 4.04, 28.21], [1.41, 1.2, 28.28], [3.43, 9.04, 28.5], [8.84, 1.72, 28.4], [1.13, 6.59, 28.41], [3.83, 3.47, 28.36], [6.45, 8.65, 28.44], [7.74, 10.21, 29.01], [2.58, 5.14, 28.99], [5.48, 2.7, 29.2], [0.31, 2.65, 29.15], [1.47, 3.94, 30.22], [2.84, 7.88, 52.49], [2.85, 5.32, 52.37], [2.84, 5.32, 49.88], [2.84, 7.88, 49.98], [2.84, 2.76, 47.23], [2.84, 5.32, 47.23], [2.84, 5.32, 44.6], [5.4, 5.32, 44.6], [2.84, 7.88, 41.97], [2.84, 5.32, 41.97], [2.84, 5.32, 39.34], [0.28, 5.32, 39.34], [2.84, 7.88, 36.7], [2.84, 5.32, 36.7], [2.85, 5.43, 33.95], [2.85, 7.88, 34.3], [2.99, 8.08, 30.75], [3.07, 5.7, 31.31], [7.96, 7.88, 52.49], [7.97, 5.32, 52.37], [7.96, 5.32, 49.88], [7.96, 7.88, 49.98], [7.96, 2.76, 47.23], [7.96, 5.32, 47.23], [7.96, 5.32, 44.6], [0.28, 5.32, 44.6], [7.96, 7.88, 41.97], [7.96, 5.32, 41.97], [7.96, 5.32, 39.34], [5.4, 5.32, 39.34], [7.96, 7.88, 36.7], [7.96, 5.32, 36.7], [7.97, 5.34, 34.08], [7.95, 7.89, 34.04], [7.94, 7.83, 31.49], [8.03, 5.32, 31.65], [0.28, 5.32, 52.49], [0.29, 2.76, 52.37], [0.28, 2.76, 49.88], [0.28, 5.32, 49.98], [0.28, 0.2, 47.23], [0.28, 2.76, 47.23], [0.28, 2.76, 44.6], [2.84, 2.76, 44.6], [0.28, 5.32, 41.97], [0.28, 2.76, 41.97], [0.28, 2.76, 39.34], [7.96, 2.76, 39.34], [0.28, 5.32, 36.7], [0.28, 2.76, 36.7], [0.29, 2.74, 34.05], [0.32, 5.3, 34.0], [0.26, 5.46, 31.48], [0.05, 2.44, 31.62], [2.84, 2.76, 52.49], [2.85, 0.2, 52.37], [2.84, 0.2, 49.88], [2.84, 2.76, 49.98], [2.84, 7.88, 47.23], [2.84, 0.2, 47.23], [2.84, 0.2, 44.6], [5.4, 0.2, 44.6], [2.84, 2.76, 41.97], [2.84, 0.2, 41.97], [2.84, 0.2, 39.34], [0.28, 0.2, 39.34], [2.84, 2.76, 36.7], [2.84, 0.2, 36.7], [2.83, 0.11, 34.09], [2.84, 2.79, 34.01], [2.83, 2.67, 31.56], [2.84, 0.22, 31.65], [5.4, 5.32, 52.49], [5.41, 2.76, 52.37], [5.4, 2.76, 49.88], [5.4, 5.32, 49.98], [5.4, 0.2, 47.23], [5.4, 2.76, 47.23], [5.4, 2.76, 44.6], [7.96, 2.76, 44.6], [5.4, 5.32, 41.97], [5.4, 2.76, 41.97], [5.4, 2.76, 39.34], [2.84, 2.76, 39.34], [5.4, 5.32, 36.7], [5.4, 2.76, 36.7], [5.38, 2.78, 34.1], [5.4, 5.31, 33.96], [5.42, 5.45, 31.44], [5.36, 2.74, 31.39], [7.96, 2.76, 52.49], [7.97, 0.2, 52.37], [7.96, 0.2, 49.88], [7.96, 2.76, 49.98], [7.96, 7.88, 47.23], [7.96, 0.2, 47.23], [7.96, 0.2, 44.6], [0.28, 0.2, 44.6], [7.96, 2.76, 41.97], [7.96, 0.2, 41.97], [7.96, 0.2, 39.34], [5.4, 0.2, 39.34], [7.96, 2.76, 36.7], [7.96, 0.2, 36.7], [7.98, 0.17, 34.1], [7.93, 2.74, 34.02], [7.97, 2.77, 31.59], [7.88, 0.11, 31.25], [0.28, 0.2, 52.49], [0.29, 7.88, 52.37], [0.28, 7.88, 49.88], [0.28, 0.2, 49.98], [0.28, 5.32, 47.23], [0.28, 7.88, 47.23], [0.28, 7.88, 44.6], [2.84, 7.88, 44.6], [0.28, 0.2, 41.97], [0.28, 7.88, 41.97], [0.28, 7.88, 39.34], [7.96, 7.88, 39.34], [0.28, 0.2, 36.7], [0.28, 7.88, 36.7], [0.33, 7.88, 34.07], [0.28, 0.16, 34.05], [0.34, 0.06, 31.48], [0.2, 7.88, 31.65], [5.4, 0.2, 52.49], [5.41, 7.88, 52.37], [5.4, 7.88, 49.88], [5.4, 0.2, 49.98], [5.4, 5.32, 47.23], [5.4, 7.88, 47.23], [5.4, 7.88, 44.6], [7.96, 7.88, 44.6], [5.4, 0.2, 41.97], [5.4, 7.88, 41.97], [5.4, 7.88, 39.34], [2.84, 7.88, 39.34], [5.4, 0.2, 36.7], [5.4, 7.88, 36.7], [5.35, 7.87, 34.07], [5.43, 0.21, 34.0], [5.37, 0.1, 31.58], [5.4, 7.93, 31.66]], "largest_force_eV_per_A": 0.012}, "notes_on_the_results": {"known_limit": "Where our DFT code holds a lanthanide's 4f shell in the core, it uses pslibrary's PAW files with an added f projector. That projector was set by agreement with VASP, so a repeat in VASP isn't wholly independent. ", "warnings": ["Alone, the slab of Lu₂O₃ has states deep in its gap, as a face that isn't fully reconstructed does. Its bare levels, the dipole and the work may therefore be far from a real surface's, and so may the line-up where the crystals hardly bond.", "r²SCAN all but closes PrN's gap, so its edges are less sure."]}, "run_times": ["structure search with the learned potential PET-MAD and D3 (304 atoms): 559 s on 16 vCPUs (AMD EPYC).", "r²SCAN+rVV10 potentials and edges of a bulk crystal in our DFT code (40 atoms): 13 s on 16 vCPUs (AMD EPYC).", "HSE06 band edges of a bulk crystal in our DFT code (40 atoms): 102 s on 60 vCPUs (AMD EPYC).", "r²SCAN+rVV10 potentials and edges of a bulk crystal in our DFT code (2 atoms): 4 s on 16 vCPUs (AMD EPYC).", "HSE06 band edges of a bulk crystal in our DFT code (2 atoms): 28 s on 16 vCPUs (AMD EPYC).", "r²SCAN+rVV10 relaxation of a slab in our DFT code, 6 runs (160 to 304 atoms): 831 to 12,248 s each on 16 vCPUs (AMD EPYC, Intel Xeon).", "r²SCAN+rVV10 single point of a slab in our DFT code, 4 runs (160 to 304 atoms): 236 to 2,930 s each on 16 vCPUs (AMD EPYC, Intel Xeon).", "r²SCAN+rVV10 relaxation of a slab in our DFT code (144 atoms): 650 s on 16 vCPUs (Intel Xeon).", "r²SCAN+rVV10 single point of a slab in our DFT code (144 atoms): 102 s on 16 vCPUs (Intel Xeon)."]}